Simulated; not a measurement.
{"title": "Diffusion of Au through TiC, as an interstitial", "series": ["Au in conducting carbides, between the sites", "Guests in TiC, between the sites"], "method": "Plane-wave PAW DFT in our DFT code, in a neutral periodic cell of the ideal crystal, of fixed size, at 0 K, with no zero-point energy or spin–orbit coupling. The learned potentials PET-MAD-S 1.6 and PET-OMat-S 1.0 proposed starting structures, and give none of the values. r²SCAN relaxed them with quicker settings: a 2×2×2 k-mesh, a smearing of 0.2 eV, coarser grids, larger cores for a host's late metals, and plane waves that fade out around 390 eV. r²SCAN's energies are single points at those structures, on a 6×6×6 mesh (interpolated from a coarser one) with that cutoff at 450 eV and a search for lower electronic and magnetic states, and are extrapolated from a smearing of 0.1 eV to none. PBEsol, RPBE and optB86b-vdW gave single points on the coarse mesh, with spin only where r²SCAN has moments and with those structures stretched to each one's own lattice, and take r²SCAN's correction for the mesh.", "search": "As the barrier was high, each potential first led a narrow search of its own. Since a low form had been set aside, a wider search let a displaced atom go about 6.1 Å from the guest, in place of 4.7. That one isn't kept. In the one that is, the potential found 21 forms and tried 96 paths between them. Over all the searches, r²SCAN made 75 relaxations, screened the saddles that could matter by single points, and made 31 climbing-image elastic bands, from bent starts. No saddle's vibrations were calculated. The search lets the guest push out a host atom that stays near, but adds no other defect to the ideal crystal. This is diffusion through the perfect lattice, while in a real film grain boundaries are often much faster.", "definitions": "The migration barrier is the highest saddle of the lowest path found on which the guest can travel without end, over the defect's lowest form. The highest saddle over the guest's own element is the solution energy plus the barrier. The guest comes from face-centred cubic Au. The host's formation energy takes its carbon from diamond. A relaxation volume is by how much the defect would swell a free crystal, and directions are on the conventional cell's three axes.", "known_errors": "Interstitials' barriers in compounds haven't been checked against measurements. In tests, a final mesh 1.6 times as dense moved 9 barriers by 0.01 eV on average (0.4% of their size, and 0.03 eV at most), and 21 vacancies' formation energies by 0.03 eV on average (1.4% of their size, and 0.13 eV at most). Cells of twice the size moved 14 barriers by 0.09 eV on average (3.0% of their size, and 0.39 eV at most), and 12 vacancies' formation energies by 0.07 eV on average (2.3% of their size, and 0.29 eV at most). VASP in our DFT code's place moved 7 barriers by 0.01 eV on average (0.3% of their size, and 0.02 eV at most), and 4 vacancies' formation energies by 0.01 eV on average (0.3% of their size, and 0.02 eV at most). The search can miss a lower path or form. Of 53 routes that a test searched again, twice as hard and with other potentials, 4 ended with a saddle or a resting form over 0.1 eV lower, and 2 with one that much higher, by up to 23% of the barrier. ", "host": {"name": "TiC", "structure": "rock salt", "space_group": "Fm-3m (225)", "r²SCAN lattice constants, Å": [4.328, 4.328, 4.328], "r²SCAN bulk modulus, GPa": 263, "supercell": "128 sites, at least 12.24 Å from their images", "formation energy, eV per atom": {"r²SCAN": -1.04, "PBEsol": -0.93, "RPBE": -0.88, "optB86b-vdW": -0.97}, "r²SCAN mean Bader charges, e": {"Ti": 1.79, "C": -1.79}, "r²SCAN chemical potentials, in eV from the pure elements'": {"Ti-rich (where C vacancies cost nothing)": {"Ti": -1.29, "C": -0.8}, "C-rich": {"Ti": -2.09, "C": 0.0}}}, "values": {"migration barrier, eV": {"r²SCAN": 4.21, "PBEsol": 4.44, "RPBE": 4.14, "optB86b-vdW": 4.24}, "solution energy, eV": {"r²SCAN": 7.66, "PBEsol": 7.41, "RPBE": 7.21, "optB86b-vdW": 7.55}, "highest saddle over the guest's own element, eV": {"r²SCAN": 11.86, "PBEsol": 11.86, "RPBE": 11.35, "optB86b-vdW": 11.78}, "directions": "That barrier is for travel in all three dimensions.", "with the guest never resting on a host atom's site": {"lowest such form over the lowest of all, eV": {"r²SCAN": 3.69, "PBEsol": 4.13, "RPBE": 3.73, "optB86b-vdW": 3.89}, "migration barrier from that form, eV": {"r²SCAN": 0.84, "PBEsol": 0.68, "RPBE": 0.75, "optB86b-vdW": 0.68}}, "agreement": "r²SCAN, PBEsol, RPBE and optB86b-vdW put the migration barrier from 4.14 to 4.44 eV, a spread of 7% of r²SCAN's value."}, "rates": {"about": "Each is log₁₀ of a rate in s⁻¹, as ν exp(−E/kT) with that functional's energy. ν is 5.2 THz, the frequency in a sine-shaped well of the limiting hop's r²SCAN height, length and mass. That leaves out the entropy and the number of equivalent hops, which can add two or more decades, and an error of 0.1 eV is 0.75 decades at 400 °C.", "one interstitial's passages over the highest saddle": {"100 °C": {"r²SCAN": -44.1, "PBEsol": -47.3, "RPBE": -43.3, "optB86b-vdW": -44.5}, "400 °C": {"r²SCAN": -18.8, "PBEsol": -20.6, "RPBE": -18.3, "optB86b-vdW": -19.0}, "800 °C": {"r²SCAN": -7.0, "PBEsol": -8.2, "RPBE": -6.7, "optB86b-vdW": -7.2}}}, "the lowest form, in r²SCAN": {"form": "The guest is on a site of C, 0.04 Å from its centre. An atom of C (2.2 Å from the guest) lies off the sites, 1.45 Å from an atom of C.", "guest's nearest atoms' distances, Å": {"C": [2.19], "Ti": [2.42, 2.42, 2.43, 2.47, 2.47, 2.53]}, "guest's Bader charge, e": -0.7, "guest's Bader volume, Å³": 17.5, "guest's moment, μB": 0.0, "relaxation volume, Å³": 24.8, "atoms around the guest (x y z from it, Å)": "C 1.04 1.04 -1.62; Ti 0.01 -2.42 -0.01; Ti -2.42 0.02 -0.01; Ti 0.03 0.03 2.43; Ti 2.46 0.07 0.05; Ti 0.07 2.46 0.05; Ti -0.20 -0.20 -2.51; C 2.06 0.16 -2.15; C 0.16 2.06 -2.15; C -2.15 -2.15 -0.01; C 2.19 -2.13 -0.01; C -2.13 2.19 -0.01; C 0.03 -2.15 2.17; C -2.15 0.03 2.17; C 2.20 0.03 2.17; C 0.03 2.20 2.17; C 0.01 -2.21 -2.19; C -2.21 0.01 -2.19; C 2.27 2.27 0.04"}, "the highest saddle, in r²SCAN": {"on a hop in which": "an atom of C moves 1.95 Å and the guest moves 1.85 Å", "guest's nearest atoms' distances, Å": {"C": [1.93, 2.27, 2.27, 2.31], "Ti": [2.26, 2.27, 2.27]}, "guest's Bader charge, e": -0.23, "guest's Bader volume, Å³": 14.8, "guest's moment, μB": 0.0, "relaxation volume, Å³": 29.2, "atoms around the guest (x y z from it, Å)": "C -1.08 -1.08 1.16; Ti -0.85 -0.85 -1.91; C 1.55 -0.67 -1.51; C -0.68 1.55 -1.51; Ti 1.92 -0.83 0.89; Ti -0.83 1.92 0.89; C 1.55 1.55 0.73; Ti 1.55 1.55 -1.51; Ti -0.65 -2.92 0.68; Ti -2.92 -0.65 0.68; Ti -0.63 -0.63 2.99; C -0.67 -2.85 -1.52; C -2.85 -0.67 -1.52; C 1.56 -2.85 0.72; C -2.85 1.56 0.72; C 1.56 -0.67 2.90; C -0.67 1.56 2.90"}, "path": {"about": "Energies here are r²SCAN's with the quicker settings, over form A, which is the lowest with the final ones. These hops can be repeated without end, and each round advances the guest by 2.16 Å along [1 0 0] on average.", "forms": {"A": {"energy, eV": 0.0, "form": "The guest is on a site of C, 0.04 Å from its centre. An atom of C (2.2 Å from the guest) lies off the sites, 1.45 Å from an atom of C."}, "B": {"energy, eV": 3.58, "form": "The guest lies off the sites, 1.85 Å from the nearest."}, "C": {"energy, eV": 0.93, "form": "The guest is on a site of C, 0.13 Å from its centre. Empty or shared site: C (2.9 Å from the guest). An atom of C (2.4 Å from the guest) lies off the sites, 1.25 Å from an atom of C. An atom of C (3.3 Å from the guest) lies off the sites, 1.25 Å from an atom of C."}}, "hops": [{"from": "A", "to": "B", "in which": "an atom of C moves 1.95 Å and the guest moves 1.85 Å", "top, eV": 4.11}, {"from": "B", "to": "A", "in which": "an atom of C moves 1.95 Å and the guest moves 1.85 Å", "top, eV": 4.11}, {"from": "A", "to": "C", "in which": "an atom of C moves 1.2 Å", "top, eV": 1.29}, {"from": "C", "to": "A", "in which": "an atom of C moves 1.2 Å", "top, eV": 1.29}]}, "run_times": ["r²SCAN relaxation of the perfect supercell, in our DFT code (128 atoms): 61 s on 16 vCPUs (AMD EPYC).", "r²SCAN single points at the full cutoff, on the fine mesh with a search for lower electronic states, and on the coarse mesh, in our DFT code, 6 runs (128 to 129 atoms): 269 to 894 s each on 32 vCPUs (AMD EPYC, AMD EPYC 9755, Intel Xeon).", "single points in PBEsol, RPBE, optB86b-vdW, in our DFT code, 2 runs (128 to 129 atoms): 108 to 2,768 s each on 8 vCPUs (AMD EPYC, Intel Xeon).", "relaxations of a reference crystal or molecule in each functional, in our DFT code, 8 runs (1 to 8 atoms): 5 to 14 s each on 8 vCPUs (AMD EPYC, Intel Xeon).", "a search for forms and paths with the learned potential PET-OMat-S 1.0, which only proposes structures, 2 runs (129 atoms): 1,443 to 4,816 s each on 8 vCPUs (AMD EPYC, Intel Xeon).", "a stretch of the search for the lowest path, which is many r²SCAN relaxations and elastic bands, in our DFT code, 8 runs (129 atoms): 11 to 2,951 s each on 16 vCPUs (AMD EPYC, Intel Xeon).", "a search for forms and paths with the learned potential PET-MAD-S 1.6, which only proposes structures (129 atoms): 5,144 s on 8 vCPUs (Intel Xeon)."]}